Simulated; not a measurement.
{"material": "Fd-3m La₂Hf₂O₇(110) on Fm-3m Cs₂ZrCl₆(110)", "family": "junctions of semiconductors and insulators", "design": {"substrate": "Cs2ZrCl6", "film": "La2Hf2O7", "fit": 1}, "method": "One abrupt interface between two stoichiometric slabs in vacuum, at 0 K, with the film strained to the substrate. Indices are on the axes of each space group's standard setting. Each crystal was relaxed beforehand in r²SCAN+rVV10 in VASP. The learned potential PET-MAD ranked its faces and endings, and with D3 chose the arrangement, and but for magnetic metals and some other magnets set the film's thinning and inner displacements and each slab's far face, which DFT holds as they are. r²SCAN+rVV10 in our DFT code (PAW, 480 eV, dipole correction) relaxed up to 6 Å on each side of the interface, and the same atoms of each slab alone, for up to three pairs of endings. The values are those of the pair with the highest work of separation less the cost of its two cuts, which is the potential's less what the bare slabs gain in DFT. Band edges are those of the unstrained bulk crystals in HSE06, plus any spin–orbit shift from r²SCAN in VASP, lined up by the atoms' potentials in each slab's middle, and followed to the interface along any field there.", "check_against_measurements": {"summary": "The valence offsets were compared with published measurements on 103 pairs, whatever face was measured, and the conduction offsets on 40, many of them derived from measured gaps. They were 0.91 and 0.93 eV off (root mean square). Half of the valence offsets were within 0.38 eV, but 19 missed by over 1 eV, and the worst by 3.9 eV. Sorted afterwards, those with a face that is said to be made neutral by a partly filled plane, or with a warning of a field, did no better than predicting no change, and those with a gap of over 6 eV were about 1.2 eV off. The work and the dipole are unchecked. About a fifth of the library was added after this comparison: most of its magnets, ordered alloys and semimetals, every crystal of over 24 atoms, and those with Pr, Nd or a noble gas.", "properties": {"valence offset": {"bar": "missed, with a mean error in a change of 0.92 eV, against a bar of 0.35 and 1.76 for predicting no change", "least_change_taken_as_resolved": "0.95 eV"}, "conduction offset": {"bar": "missed, with a mean error in a change of 0.70 eV, against a bar of 0.35 and 1.42 for predicting no change", "least_change_taken_as_resolved": "0.95 eV"}}}, "known_limit": "Our DFT code often warns that a k-mesh, which is shifted off Γ, lacks the crystal's symmetry. For 107 bulk crystals with that warning, the HSE06 gaps were within 0.1 eV of VASP's. Its effect on the slabs is untested.", "warnings": ["Nothing tests how far the two crystals would react in time, or whether this interface could be grown. Other faces, endings or oxygen contents can give very different values."], "caution": "Some of these results are doubtful; see the notes after them.", "substrate": {"formula": "Cs2ZrCl6", "space_group": "Fm-3m", "lattice_lengths_A": [10.317, 10.317, 10.317], "face": "(110)", "cells_in_the_ending": 1, "outer_planes_before_relaxing": "Cl₂, Cs₂ZrCl₂ at 1.7 Å (the cut goes through a plane of Cl₄, and leaves it partly filled, with Cl₂)", "on_the_relaxed_bare_face": "each element's outermost atom lies at a depth of 0.0 Å for Cl, 1.6 Å for Zr and 1.8 Å for Cs", "hse06_gap_eV": 4.92, "r2scan_rvv10_gap_without_spin_orbit_coupling_eV": 4.04, "spin_orbit_coupling_included": true, "bare_ionisation_energy_eV": 8.16, "bare_electron_affinity_eV": 3.23}, "film": {"formula": "La2Hf2O7", "space_group": "Fd-3m", "lattice_lengths_A": [10.736, 10.736, 10.736], "face": "(110)", "cells_in_the_ending": 1, "outer_planes_before_relaxing": "O₂, LaHf at 0.3 Å, O₂ at 0.7 Å, La₂Hf₂O₆ at 2.2 Å (the cut goes through a plane of O₄, and leaves it partly filled, with O₂)", "on_the_relaxed_bare_face": "each element's outermost atom lies at a depth of 0.0 Å for O, 0.2 Å for La and 0.4 Å for Hf", "note": "The lattice lengths are the unstrained crystal's, and the bare levels the strained film's.", "hse06_gap_eV": 5.9, "r2scan_rvv10_gap_without_spin_orbit_coupling_eV": 4.76, "spin_orbit_coupling_included": true, "bare_ionisation_energy_eV": 6.49, "bare_electron_affinity_eV": 0.58}, "fit": "1 cell of La₂Hf₂O₇(110) on 1 of Cs₂ZrCl₆(110), with [1-10] along [1-10], in 75.3 Å² and 155 atoms; the film is strained by −3.9% and −3.9% in the plane and +3.3% along its normal", "values": {"valence_offset_eV": 1.38, "conduction_offset_eV": 2.36, "work_of_separation_J_per_m2": 0.52, "shortest_distance_across_A": 3.04, "interface_dipole_eV": -0.29, "alignment": "staggered (type II), with the lower conduction edge in Cs₂ZrCl₆ and the higher valence edge in La₂Hf₂O₇"}, "standard_errors": {}, "definitions": {"valence_offset_eV": "The film's valence edge less the substrate's.", "conduction_offset_eV": "The film's conduction edge less the substrate's.", "work_of_separation_J_per_m2": "The energy to part the interface into two relaxed slabs, with the film still strained.", "shortest_distance_across_A": "The shortest distance between an atom of the substrate and one of the film.", "interface_dipole_eV": "How far joining raises the film's levels against the substrate's, from where a common vacuum level puts them."}, "search": ["the learned potential PET-MAD, with D3's dispersion, relaxed 32 placings, and has a work of separation of 0.58 J/m² for this one", "Cs₂ZrCl₆ ends, before relaxing and in one cell of its face, in Cl₂, Cs₂ZrCl₂ at 1.7 Å (the cut goes through a plane of Cl₄, and leaves it partly filled, with Cl₂)", "La₂Hf₂O₇ ends, before relaxing and in one cell of its face, in O₂, LaHf at 0.3 Å, O₂ at 0.7 Å, La₂Hf₂O₆ at 2.2 Å (the cut goes through a plane of O₄, and leaves it partly filled, with O₂)"], "other_endings": [], "bonding": "shortest distance across 3.04 Å (O–Cs, the film's atom first); contacts within 1.17 times their covalent radii and 0.7 Å of both atoms' shortest: O–Cs 5.3 per nm² at 3.04–3.18 Å, La–Cl 2.7 per nm² at 3.11–3.37 Å, Hf–Cs 1.3 per nm² at 3.68 Å", "structure": {"cell_A": [[7.295, 0.0, 0.0], [0.0, 10.317, 0.0], [0.0, 0.0, 51.84]], "symbols": "Cl Cl Cs Cs Zr Cl Cl Cl Cl Cl Cl Cs Cs Zr Cl Cl Cl Cl Cl Cl Cs Cs Zr Cl Cl Cl Cl Cl Cl Cs Cs Zr Cl Cl Cl Cl Cl Cl Cs Cs Zr Cl Cl Cl Cl O O La Hf O O La La Hf Hf O O O O O O O O O O La La Hf Hf O O O O La La Hf Hf O O O O O O O O O O La La Hf Hf O O O O La La Hf Hf O O O O O O O O O O La La Hf Hf O O O O La La Hf Hf O O O O O O O O O O La La Hf Hf O O O O La La Hf Hf O O O O O O O O La Hf O O", "substrate_atoms": 45, "positions_from_the_learned_potential_A": [[5.49, 0.0, 6.78], [1.79, 10.31, 6.78], [3.65, 2.44, 8.61], [3.65, 7.87, 8.6], [7.29, 0.0, 8.42], [7.29, 7.84, 8.5], [7.29, 2.48, 8.5], [1.71, 10.32, 10.26], [5.58, 10.31, 10.26], [1.92, 5.16, 10.4], [5.38, 5.15, 10.4], [0.0, 7.76, 12.15], [0.0, 2.56, 12.15], [3.65, 5.16, 12.17], [3.64, 2.69, 12.19], [3.65, 7.63, 12.18], [5.4, 5.16, 13.92], [1.9, 5.16, 13.92], [5.55, 10.32, 14.07], [1.75, 10.32, 14.07], [3.65, 2.58, 15.82], [3.65, 7.74, 15.82], [0.0, 0.0, 15.82], [0.0, 7.84, 15.82], [0.0, 2.47, 15.82], [1.75, 0.0, 17.57], [5.55, 0.0, 17.57], [1.9, 5.16, 17.71], [5.4, 5.16, 17.71], [0.01, 7.75, 19.41], [0.01, 2.59, 19.37], [3.65, 5.16, 19.44], [3.64, 2.69, 19.47], [3.65, 7.63, 19.44], [5.39, 5.16, 21.24], [1.91, 5.17, 21.24], [5.57, 0.05, 21.36], [1.71, 0.04, 21.38], [3.63, 2.41, 23.0], [3.67, 7.88, 22.9], [7.27, 0.01, 23.14], [7.28, 7.9, 23.12], [0.01, 2.53, 23.01], [1.76, 0.05, 24.89], [5.51, 0.1, 24.87], [1.96, 6.25, 45.06], [5.29, 6.26, 45.06], [7.27, 4.75, 44.89], [3.62, 5.14, 44.66], [5.06, 3.64, 44.43], [2.19, 3.64, 44.43], [5.49, 7.59, 43.04], [1.74, 7.6, 43.07], [5.36, 2.39, 42.86], [1.88, 2.39, 42.86], [7.27, 5.9, 42.98], [3.62, 8.76, 42.9], [3.62, 1.41, 43.04], [7.27, 2.42, 43.45], [3.62, 5.8, 42.83], [7.26, 9.15, 42.88], [5.2, 3.68, 41.37], [5.71, 1.1, 41.27], [1.53, 1.1, 41.27], [2.04, 3.68, 41.36], [3.62, 10.04, 41.01], [7.27, 5.11, 40.85], [3.62, 4.97, 40.91], [7.27, 10.08, 41.03], [2.11, 6.24, 40.56], [1.47, 8.79, 40.57], [5.77, 8.79, 40.57], [5.13, 6.24, 40.56], [1.8, 2.37, 38.99], [5.44, 2.37, 38.99], [1.8, 7.53, 38.99], [5.44, 7.53, 38.98], [3.62, 1.03, 38.99], [7.27, 3.71, 38.99], [7.27, 6.64, 38.98], [3.62, 8.42, 38.99], [7.27, 0.59, 38.99], [3.62, 4.14, 38.99], [1.49, 8.8, 37.37], [2.11, 6.27, 37.37], [5.13, 6.26, 37.37], [5.75, 8.79, 37.37], [7.27, 4.95, 37.03], [3.62, 10.11, 37.02], [7.27, 10.11, 37.02], [3.62, 4.95, 37.03], [5.75, 1.11, 36.68], [5.14, 3.64, 36.68], [2.11, 3.64, 36.68], [1.49, 1.1, 36.68], [5.44, 7.53, 35.07], [1.8, 7.53, 35.07], [5.44, 2.37, 35.07], [1.8, 2.37, 35.06], [7.27, 6.19, 35.07], [3.62, 8.87, 35.07], [3.62, 1.48, 35.06], [7.27, 3.26, 35.07], [3.62, 5.75, 35.07], [7.27, 9.3, 35.07], [5.14, 3.64, 33.45], [5.76, 1.11, 33.45], [1.49, 1.1, 33.45], [2.11, 3.64, 33.45], [3.62, 10.11, 33.11], [7.27, 4.95, 33.1], [3.62, 4.95, 33.1], [7.27, 10.11, 33.11], [2.11, 6.26, 32.76], [1.49, 8.8, 32.76], [5.75, 8.79, 32.76], [5.14, 6.26, 32.76], [1.77, 2.3, 31.12], [5.48, 2.31, 31.1], [1.8, 7.57, 31.15], [5.43, 7.57, 31.15], [3.62, 1.01, 31.13], [7.27, 3.73, 31.12], [7.26, 6.66, 31.17], [3.62, 8.43, 31.19], [7.28, 0.59, 31.15], [3.64, 4.09, 31.13], [1.48, 8.8, 29.56], [2.13, 6.2, 29.68], [5.15, 6.26, 29.56], [5.74, 8.82, 29.59], [0.01, 5.14, 29.26], [3.61, 10.05, 29.08], [7.27, 10.06, 29.08], [3.63, 4.96, 29.25], [5.74, 1.11, 28.85], [5.21, 3.69, 28.71], [2.06, 3.68, 28.72], [1.5, 1.11, 28.85], [5.48, 7.57, 27.12], [1.72, 7.69, 26.85], [5.37, 2.38, 27.24], [1.88, 2.38, 27.24], [0.03, 5.96, 27.11], [3.61, 8.76, 27.22], [3.62, 1.41, 27.15], [7.27, 2.55, 26.68], [3.56, 5.84, 27.34], [7.23, 9.13, 27.28], [5.04, 3.61, 25.65], [2.2, 3.62, 25.65], [7.26, 4.73, 25.17], [3.62, 5.13, 25.55], [2.04, 6.26, 24.98], [5.23, 6.27, 25.1]], "relaxed_positions_A": [[5.49, 0.0, 6.78], [1.79, 10.31, 6.78], [3.65, 2.44, 8.61], [3.65, 7.87, 8.6], [7.29, 0.0, 8.42], [7.29, 7.84, 8.5], [7.29, 2.48, 8.5], [1.71, 10.32, 10.26], [5.58, 10.31, 10.26], [1.92, 5.16, 10.4], [5.38, 5.15, 10.4], [0.0, 7.76, 12.15], [0.0, 2.56, 12.15], [3.65, 5.16, 12.17], [3.64, 2.69, 12.19], [3.65, 7.63, 12.18], [5.4, 5.16, 13.92], [1.9, 5.16, 13.92], [5.55, 10.32, 14.07], [1.75, 10.32, 14.07], [3.65, 2.58, 15.82], [3.65, 7.74, 15.82], [0.0, 0.0, 15.82], [0.0, 7.84, 15.82], [0.0, 2.47, 15.82], [1.75, 0.0, 17.57], [5.55, 0.0, 17.57], [1.9, 5.16, 17.71], [5.4, 5.16, 17.71], [0.0, 7.75, 19.46], [0.0, 2.58, 19.43], [3.65, 5.15, 19.46], [3.65, 2.69, 19.44], [3.65, 7.63, 19.43], [5.38, 5.15, 21.24], [1.91, 5.16, 21.24], [5.57, 0.05, 21.31], [1.71, 0.04, 21.33], [3.63, 2.38, 23.07], [3.67, 7.9, 22.96], [7.27, -0.01, 23.13], [7.28, 7.88, 23.04], [0.0, 2.52, 22.99], [1.75, 0.03, 24.84], [5.52, 0.07, 24.83], [1.95, 6.26, 45.07], [5.29, 6.26, 45.06], [7.26, 4.76, 44.89], [3.62, 5.15, 44.66], [5.05, 3.65, 44.43], [2.19, 3.65, 44.43], [5.49, 7.6, 43.05], [1.74, 7.61, 43.07], [5.36, 2.4, 42.87], [1.88, 2.4, 42.87], [7.27, 5.91, 42.99], [3.62, 8.77, 42.9], [3.62, 1.42, 43.05], [7.27, 2.43, 43.46], [3.62, 5.81, 42.83], [7.26, 9.16, 42.89], [5.19, 3.69, 41.37], [5.71, 1.11, 41.27], [1.53, 1.11, 41.27], [2.04, 3.69, 41.37], [3.62, 10.05, 41.02], [7.27, 5.12, 40.85], [3.62, 4.98, 40.91], [7.27, 10.09, 41.04], [2.11, 6.25, 40.56], [1.46, 8.8, 40.57], [5.77, 8.8, 40.57], [5.13, 6.25, 40.56], [1.79, 2.38, 38.99], [5.44, 2.38, 38.99], [1.79, 7.54, 38.99], [5.44, 7.54, 38.99], [3.62, 1.04, 38.99], [7.27, 3.72, 38.99], [7.27, 6.65, 38.99], [3.62, 8.43, 38.99], [7.27, 0.6, 38.99], [3.62, 4.15, 38.99], [1.49, 8.81, 37.37], [2.11, 6.27, 37.38], [5.13, 6.27, 37.38], [5.75, 8.8, 37.37], [7.27, 4.96, 37.03], [3.62, 10.12, 37.03], [7.27, 10.12, 37.03], [3.62, 4.96, 37.03], [5.75, 1.11, 36.69], [5.13, 3.65, 36.69], [2.1, 3.65, 36.69], [1.49, 1.11, 36.68], [5.44, 7.54, 35.07], [1.79, 7.54, 35.07], [5.44, 2.38, 35.07], [1.79, 2.38, 35.07], [7.27, 6.19, 35.07], [3.62, 8.88, 35.07], [3.62, 1.49, 35.07], [7.27, 3.27, 35.07], [3.62, 5.76, 35.07], [7.27, 9.31, 35.07], [5.13, 3.65, 33.45], [5.76, 1.12, 33.46], [1.48, 1.11, 33.46], [2.1, 3.64, 33.45], [3.62, 10.12, 33.11], [7.27, 4.96, 33.11], [3.62, 4.96, 33.11], [7.27, 10.12, 33.11], [2.1, 6.27, 32.77], [1.49, 8.8, 32.77], [5.75, 8.8, 32.77], [5.13, 6.27, 32.76], [1.78, 2.31, 31.14], [5.47, 2.31, 31.13], [1.8, 7.58, 31.16], [5.43, 7.57, 31.16], [3.62, 1.01, 31.11], [7.27, 3.73, 31.11], [7.26, 6.67, 31.16], [3.62, 8.44, 31.17], [7.27, 0.58, 31.14], [3.64, 4.1, 31.12], [1.48, 8.8, 29.55], [2.14, 6.22, 29.66], [5.14, 6.27, 29.55], [5.74, 8.83, 29.57], [0.01, 5.14, 29.26], [3.61, 10.06, 29.08], [7.27, 10.07, 29.08], [3.63, 4.97, 29.26], [5.73, 1.12, 28.84], [5.22, 3.72, 28.7], [2.06, 3.7, 28.72], [1.51, 1.11, 28.83], [5.47, 7.55, 27.16], [1.73, 7.68, 26.89], [5.37, 2.39, 27.24], [1.88, 2.39, 27.24], [0.03, 5.96, 27.1], [3.62, 8.78, 27.19], [3.62, 1.44, 27.11], [7.27, 2.57, 26.67], [3.56, 5.83, 27.32], [7.23, 9.14, 27.27], [5.04, 3.61, 25.62], [2.2, 3.62, 25.63], [7.26, 4.72, 25.18], [3.62, 5.13, 25.53], [2.05, 6.27, 24.95], [5.22, 6.27, 25.07]], "largest_force_eV_per_A": 0.008}, "notes_on_the_results": {"warnings": ["Cs₂ZrCl₆'s bare levels, and so the dipole, are those of its partly filled plane, and may be far from a real surface's. So may the line-up, where the crystals hardly bond.", "In the slab of La₂Hf₂O₇, the elements' potentials have shifted from the bulk's by amounts that differ by 0.47 eV, and their mean places its edges.", "La₂Hf₂O₇'s bare levels, and so the dipole, are those of its partly filled plane, and may be far from a real surface's. So may the line-up, where the crystals hardly bond."]}, "run_times": ["structure search with the learned potential PET-MAD and D3 (155 atoms): 458 s on 16 vCPUs (AMD EPYC).", "r²SCAN+rVV10 potentials and edges of a bulk crystal in our DFT code, 2 runs (9 to 22 atoms): 8 to 9 s each on 16 vCPUs (AMD EPYC).", "HSE06 band edges of a bulk crystal in our DFT code (9 atoms): 10 s on 16 vCPUs (AMD EPYC).", "HSE06 band edges of a bulk crystal in our DFT code (22 atoms): 20 s on 60 vCPUs (AMD EPYC).", "r²SCAN+rVV10 relaxation of a slab in our DFT code, 3 runs (45 to 155 atoms): 29 to 529 s each on 16 vCPUs (AMD EPYC, Intel Xeon).", "r²SCAN+rVV10 single point of a slab in our DFT code, 3 runs (45 to 155 atoms): 25 to 177 s each on 16 vCPUs (AMD EPYC)."]}